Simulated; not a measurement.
{"property": "how strain changes a hop's barrier", "host": "cuprite Cu2O", "formula": "Cu2O", "defect": "an interstitial Ga", "symbol": "Ga_i", "method": "Plane-wave PAW DFT, in a supercell of 120 sites with one k-point away from Γ, Gaussian smearing of 0.01 eV and no symmetry, at 0 K and without vibrations, dispersion or spin–orbit coupling. The starts are the lowest form and the highest saddle of the lowest path for long-range travel that a search with elastic bands had found in r²SCAN, without strain and with an older build. r²SCAN relaxed the atoms to 0.005 eV/Å without strain, and to 0.01 at each strain of the series. The saddle, to twice those forces, came from a minimum-mode search that tested its curvature and order once but not its ends, and was mostly followed by relaxations across that mode and our own Newton steps along it. HSE06, PBEsol and DD-r²SCAN each moved the atoms again, without strain. Each method has its own lattice and elastic constants, and its cutoff's middle is 570 eV in r²SCAN, 510 eV in HSE06, 510 eV in PBEsol and 570 eV in DD-r²SCAN. DD-r²SCAN is a dielectric-dependent global hybrid on r²SCAN, whose 12.1% of exact exchange is the inverse of r²SCAN's optical permittivity. Each relaxed cell was searched for lower electronic states. A strained one starts from the unstrained structure and magnetic order, so another form may come lower under strain. Dipoles come from the stress less the perfect supercell's, averaged over the defect's own symmetry. Charged formation energies have Kumagai and Oba's correction, with r²SCAN's static permittivity and its slope in the strain. Their dipoles take the band edge's own slope, in place of the program's estimated offset. A barrier is a plain difference of energies.", "no_result": "In this supercell r²SCAN's search didn't end on that hop's saddle, above its lowest form.", "run_times": ["r²SCAN relaxation and search for lower states of the perfect supercell, in the DFT code (120 atoms): 319 s on 8 vCPUs (AMD EPYC).", "r²SCAN relaxation and search for lower states, in the DFT code (121 atoms): 264 s on 8 vCPUs (AMD EPYC).", "r²SCAN relaxations and searches for lower states under strain of the perfect supercell, in the DFT code, 7 runs (120 atoms): 606 to 1,272 s each on 8 vCPUs (AMD EPYC, Intel Xeon).", "r²SCAN relaxations and searches for lower states under strain, in the DFT code (121 atoms): 2,382 s on 8 vCPUs (AMD EPYC).", "r²SCAN saddle search and search for lower states, in the DFT code (121 atoms): 2,319 s on 8 vCPUs (Intel Xeon).", "r²SCAN saddle searches and searches for lower states under strain, in the DFT code (121 atoms): 9,281 s on 8 vCPUs (Intel Xeon).", "HSE06 relaxation and search for lower states of the perfect supercell, in the DFT code (120 atoms): 37 s on one H200.", "HSE06 relaxation and search for lower states, in the DFT code (121 atoms): 1,786 s on 16 vCPUs (Intel Xeon).", "HSE06 saddle search and search for lower states, in the DFT code, 2 runs (121 atoms): 3,015 to 8,633 s each on 16 vCPUs (AMD EPYC 9755).", "PBEsol relaxation and search for lower states of the perfect supercell, in the DFT code (120 atoms): 108 s on 8 vCPUs (AMD EPYC).", "PBEsol relaxation and search for lower states, in the DFT code (121 atoms): 296 s on 8 vCPUs (Intel Xeon).", "PBEsol saddle search and search for lower states, in the DFT code (121 atoms): 361 s on 8 vCPUs (Intel Xeon).", "DD-r²SCAN relaxation and search for lower states of the perfect supercell, in the DFT code (120 atoms): 50 s on one H100.", "DD-r²SCAN relaxation and search for lower states, in the DFT code (121 atoms): 3,840 s on 16 vCPUs (Intel Xeon).", "DD-r²SCAN saddle search and search for lower states, in the DFT code (121 atoms): 2,812 s on 16 vCPUs (Intel Xeon)."]}